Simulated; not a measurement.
{"formula": "RaGdAgS3", "space_group": "C2/m", "property": "magnetic ground state among collinear orders", "method": {"name": "r²SCAN+rVV10", "program": "dft", "known_error": "On compounds whose moments are Gd's in our tests, it told rightly whether a magnet has a net moment or is an antiferromagnet in 74 of 88, and gave a net moment to 14 of the 68 antiferromagnets."}, "notes": ["The moments are spins alone, and a site's is that within a sphere whose radius is about 0.4 of its atom's shortest bond.", "Nearly all the compounds of Ra from which the hull is built are copies of like elements' compounds, so a missing competing phase is likelier than usual.", "The gap in r²SCAN+rVV10 is typically 20 to 30% too narrow, by our tests."], "caution": "Some of these results are doubtful; see the notes after them.", "values": {"magnetic_order": "antiferromagnetic", "kind_of_order_is_decided_in_this_method": true, "net_moment_μB_per_formula_unit": 0.0, "site_moments_μB": {"Gd": [6.96, -6.96]}, "list_of_orders": [{"order": "spins opposed in all of the Gd–Gd pairs at 4.12 Å, half at 4.19 Å, all at 5.61 Å and half at 7.55 Å", "energy_meV_per_magnetic_atom": -2.3}, {"order": "spins opposed in none of the Gd–Gd pairs at 4.12 Å, all at 4.19 Å, all at 5.61 Å and none at 7.55 Å", "energy_meV_per_magnetic_atom": -2.2}, {"order": "the ground state's order (spins opposed in none of the Gd–Gd pairs at 4.12 Å, all at 4.19 Å, all at 5.61 Å and all at 7.55 Å)", "energy_meV_per_magnetic_atom": -2.1}, {"order": "spins opposed in all of the Gd–Gd pairs at 4.12 Å, half at 4.19 Å, none at 5.61 Å and half at 7.55 Å", "energy_meV_per_magnetic_atom": -1.6}, {"order": "parallel spins", "energy_meV_per_magnetic_atom": 0}]}, "structure": {"cell": {"a": 17.692, "b": 4.117, "c": 8.652, "beta": 102.72}, "sites": [["Ag", "4i", 0.0182, 0, 0.7084], ["Ra", "4i", 0.3638, 0, 0.9299], ["Gd", "4i", 0.3374, 0, 0.4212], ["S", "2a", 0, 0, 0], ["S", "2d", 0, 0.5, 0.5], ["S", "4i", 0.1748, 0, 0.3702], ["S", "4i", 0.174, 0, 0.7977]], "relaxed_in": "r²SCAN+rVV10", "starting_structure": "a guess, made by putting other elements into another crystal's structure, with its cell estimated from like compounds, by learned potentials and a fit to DFT's volumes"}, "ground_state": {"method": "r²SCAN+rVV10", "program": "dft", "energy_above_hull_meV_per_atom": 16}, "notes_on_the_results": {"notes": ["By their coarse meshes of k-points, the list's energies can be several meV off.", "Spins are parallel out to 4.12 Å, and opposed in all of the Gd–Gd pairs at 4.19 Å and in all at 5.61 Å. The spins form alternating (100) layers, 3.0 to 5.6 Å apart. The pairs that S bridges at over 140° are Gd–S–Gd at 5.61 Å (180°), all opposed.", "This is the lowest state found from ten collinear starts. The list's distances and energies, per Gd, are from rougher runs with fewer k-points, on the structure relaxed from parallel spins. With the full k-points, and relaxed only where that promised a gain, this state lies 2.1 meV per Gd below parallel spins. Relaxing this order promised next to no gain, so its structure is the one to which the parallel start relaxed. The order that is lowest in the list has no final run to set against this one, so the pattern of the opposed spins is in doubt. The list leaves out further states, from −1.3 up.", "Its bands and formation energy have no values with spin–orbit coupling, since the run with it ended with other moments than the run without, which may or may not be the coupling's doing.", "The sizes of their spin moments in μB with the coupling, and in brackets without it, are: Gd 3.04 to 6.93 (6.96), net 4.97 (0.00) per formula unit."]}}